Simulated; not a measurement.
{"formula": "BaAgSn2", "space_group": "Cmcm", "property": "orbital make-up of the electronic states", "method": {"name": "r²SCAN, with Löwdin's projections of the states", "program": "our DFT code", "known_error": "In our tests on 61 crystals, our DFT code and VASP agreed within 0.05 eV on a centre and 1 point on a share nine times in ten, but another choice of orbitals often changes a share by 10 to 60% of itself, and typically moves a centre by 0.1 eV, or by 0.3 for an early metal's d and 0.7 for a metal's p."}, "notes": ["Our DFT code projects the states on free atoms' orbitals, made orthogonal by Löwdin's method, and our own script averages over energy, so counts and shares are approximate.", "A shell's centre is the mean energy of the middle 80% of its filled states, over all its element's atoms, and its marks are the means around their 10% and 90% points. Its count includes its share of the bonds, so a formally empty shell has one too.", "Energies are from the Fermi level, and states are counted down to −12 eV, or −17 for Ba 5p, Sn 5s and Sn 5p. A shell may have gaps between its marks, so its centre is a mean and needn't be a level. Weight in a distant band can pull a mark far out, and the centre too.", "Densities of states are of both spins, and are converged to about 5%, except beside narrow peaks and in dips. Those at the Fermi level are averaged over about 0.1 eV, so beside a steep edge they take in its tail.", "The rest of the states lies in shells that aren't named, such as most elements' outer s, or in no orbital, as between the atoms. Most metals' empty p shells aren't projected on, so their neighbours' counts and shares take in part of that weight.", "The empty d shell of Ba is projected on for the shares, and not for the counts.", "The d shell of Ba is wide enough to take in part of the neighbours' states, so its weight at the Fermi level can be too high.", "These states are calculated without spin–orbit coupling, which would split Ba 5p and Sn 5p."], "values": {"filled_shells": {"Ba 5p": {"electrons_per_atom": 6.0, "centre_eV": -13.81, "lower_mark_eV": -13.9, "upper_mark_eV": -13.6}, "Ag 4d": {"electrons_per_atom": 9.8, "centre_eV": -5.08, "lower_mark_eV": -5.7, "upper_mark_eV": -4.3}, "Sn 5s": {"electrons_per_atom": 1.6, "centre_eV": -7.2, "lower_mark_eV": -9.1, "upper_mark_eV": -2.8}, "Sn 5p": {"electrons_per_atom": 3.2, "centre_eV": -2.26, "lower_mark_eV": -6.4, "upper_mark_eV": -0.5}}, "states_at_the_fermi_level_per_eV_per_atom": 0.35, "mean_states_per_eV_per_atom_in_ranges_from_the_fermi_level": {"−1.5 to 0 eV": 0.56, "−0.3 to 0 eV": 0.41, "0 to 0.3 eV": 0.37, "0 to 1.5 eV": 0.32}, "shares_at_the_fermi_level_percent": {"Sn 5p": 57, "Ba 5d": 27, "Sn 5s": 5, "Ag 4d": 5, "the rest": 5}, "states_at_the_fermi_level_per_eV_per_atom_of_its_element": {"Ba 5d": 0.38, "Ag 4d": 0.067, "Sn 5s": 0.038, "Sn 5p": 0.4}}, "structure": {"cell": {"a": 4.931, "b": 20.553, "c": 4.714}, "sites": [["Ba", "4c", 0, 0.1071, 0.25], ["Ag", "4c", 0, 0.3263, 0.25], ["Sn", "4c", 0, 0.4607, 0.25], ["Sn", "4c", 0, 0.7515, 0.25]], "relaxed_in": "r²SCAN", "starting_structure": "a guess, made by putting other elements into another crystal's structure, and relaxing or resizing it with learned potentials"}, "ground_state": {"method": "r²SCAN", "program": "our DFT code", "energy_above_hull_meV_per_atom": 3, "magnetic_order": "none"}, "notes_on_the_results": {"notes": ["Within 1.5 eV of the Fermi level the density of states, per eV and atom and averaged over about 0.1 eV, is highest (0.78) at −1.15 eV. It stays above half of that from −2.58 to −0.08 eV, which reaches beyond those 1.5 eV. Within 1.5 eV of the Fermi level it is lowest (0.22) at +0.65 eV."]}, "run_times": {"this_property": ["Our DFT code, r²SCAN single point with density of states, 2 runs (8 atoms, 8×8×8 k-mesh, 14×14×14 k-mesh for the density of states): 46 to 51 s each on 16 vCPUs (AMD EPYC).", "Of these, the runs added for the analysis of the shells (methods run: r²SCAN) used 12 vCPU-minutes.", "Of these, the runs added for the analysis of the Fermi level (methods run: r²SCAN) used 14 vCPU-minutes.", "A calculation may also rest on runs that weren't added for it."]}}